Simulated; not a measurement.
{"reaction": "Ti(N(CH3)2)4 + SiH2I2 → Ti(N(CH3)2)3I + SiH2IN(CH3)2", "what": "Exchange of ligands in the gas: N(CH3)2 on Ti changes places with I on the Si of SiH2I2.", "about": "One reaction of two uncharged molecules in the gas. The first is a precursor for atomic layer or chemical vapour deposition, a fragment of one or the product of its earlier exchanges, and the other a co-reactant, etchant, by-product or radical that it may meet. Such reactions run where doses overlap, and are only analogues of those on a surface. The reaction was listed by rule, so the same pair may react faster in another way, and its molecules may never have been made. Each is taken as a monomer, though some, such as BH3 and many of Al's, dimerise. Formulas show which atoms are joined, and no multiple bonds.", "method": {"program": "PySCF 2.15.1, in Gaussian basis sets with density fitting. Elements beyond Kr have scalar-relativistic core potentials, and lighter ones no relativity.", "search": "The learned potential OrbMol-v2 searched each molecule's shapes, conformers and spins. It sought the path from random guesses with the bonds half made, and by drawing the free molecules together, and followed each saddle down on both sides. Isomers of one complex are taken to interconvert freely.", "structures": "The lowest few forms of each molecule and the lowest path's saddles were relaxed in ωB97X-D3(BJ), in def2-TZVP with def2-SVP on C and H. So were that path's intermediates, and the reactants' complex and the deepest one where the potential binds them by over 34 kJ/mol, in one whole spin. That functional also gave the harmonic vibrations (by finite differences), the dipoles, the Mayer bond orders and the Hirshfeld charges, whose free atoms are spherical, spin-restricted Hartree–Fock ones.", "energies": "Single points on those structures in def2-TZVPD, with no counterpoise correction. ωB97M-V is the main method, and each molecule has the spin that is lowest in it. Open shells are unrestricted, and so is a singlet saddle, pair's complex or molecule with a partly filled d shell, where ωB97X-D3(BJ) finds that lower. Those states were tested for stability only in that functional, from which the others start. The d⁰ molecules of Cr, Ru and Os were tested too, unless a doubt says otherwise, but are taken as open shells only where all four functionals prefer that by 8 kJ/mol or more, since exact exchange favours it. Other singlet molecules are restricted and untested. r²SCAN has no exact exchange, and usually puts barriers too low. Spin–orbit coupling is left out, but for the levels of free O, OH and halogen atoms, which are from separate first-order PBE0 runs in our DFT code.", "thermal_terms": "Ideal gases at 1 bar, of rigid rotors with unscaled harmonic vibrations, each in one conformer. The entropy of modes under about 100 cm⁻¹ is damped by Grimme's formula. All the methods share these terms.", "rates": "Transition-state theory from the free reactants over each saddle, with Eckart's tunnelling. That is in series with their meeting, as hard spheres 5 Å across, and with the products' parting, by detailed balance with such a meeting (or for a single product, with its falling apart at kT/h). They're forward rates, in the limit of high pressure, with any complex in a steady state. An error of 10 kJ/mol changes one eightfold at 300 °C. The shared entropies' error can be tenfold too, and isn't in the spread."}, "known_errors": ["Against measurements on small molecules, ωB97M-V missed three of our five marks. Its reaction enthalpies are off by 7 kJ/mol on average (8%) in 27 cases with no transition metal, which passed, and by 20 (24%) in 14 with one, which missed. Its 16 rates of abstraction are off threefold on average, which passed. Its 12 other rates are off twentyfold, and their changes between like cases by 106%, which missed. The worst are its only two of transition metals: Ti(NMe2)4 with NH3 is ten million times too slow, for no known reason, and Fe(CO)4 with H2, which changes spin, 20,000 times too fast. Its 20 activation energies are off by 7 kJ/mol (42%), which missed. In that order CCSD(T), which lacks that Ti case, is off by 6%, 16%, elevenfold, eightfold and 21%. Four more cases have no calculated rate. Nearly all the rates are of silanes and germanes, and none is of Mo, W, Ru, Rh or Ir, nor of an exchange between centres, a silylation, an addition to an oxo or a transfer of O.", "In 47 random cases with a rate, most of them small, a separate search from other random starts gave one over ten times higher in 1 (2%), by 300,000 times, and over ten times lower in 2.", "DFT refines only the potential's lowest saddle for a stage, unless that fails. "], "molecules": {"Ti(N(CH3)2)4": {"spin": "singlet", "reacting_bonds": ["Ti–N 1.90 Å, order 0.96"], "dipole_D": 0.0, "symmetry_number": 2}, "SiH2I2": {"spin": "singlet", "reacting_bonds": ["Si–I 2.41 Å, order 1.18"], "charges_e": ["Si +0.24"], "dipole_D": 0.84, "symmetry_number": 2}, "Ti(N(CH3)2)3I": {"spin": "singlet", "reacting_bonds": ["Ti–I 2.63 Å, order 0.97"], "dipole_D": 4.32, "symmetry_number": 3}, "SiH2IN(CH3)2": {"spin": "singlet", "reacting_bonds": ["Si–N 1.70 Å, order 1.20"], "charges_e": ["Si +0.32"], "dipole_D": 2.3, "symmetry_number": 1}}, "reaction_enthalpy_at_298_K_kJ_mol": {"ωB97M-V": -99.9, "PW6B95-D3(BJ)": -101.2, "PBE0-D3(BJ)": -96.7, "r²SCAN-D4": -98.7, "range": "4.5 kJ/mol, 5% of their mean size", "signs": "agree"}, "of_which_zero_point_kJ_mol": 7.3, "reaction_entropy_at_298_K_J_mol_K": -5.5, "ωB97M-V_reaction_free_energy_at_1_bar_kJ_mol": {"100 °C": -98.2, "200 °C": -98.0, "300 °C": -97.8, "400 °C": -97.6}, "paths": [{"whole_spin": "singlet", "tries": 224, "path": "The lowest found. A lower one may exist.", "stages": [{"saddle_between": "an intermediate with both the old and the new bonds and the products' complex, by descents in DFT", "imaginary_mode_cm-1": "59i", "enthalpy_over_the_free_reactants_at_298_K_kJ_mol": {"ωB97M-V": -11.7, "PW6B95-D3(BJ)": -24.7, "PBE0-D3(BJ)": -16.8, "r²SCAN-D4": -7.4, "range": "17.3 kJ/mol, 114% of their mean size", "signs": "agree"}, "of_which_zero_point_kJ_mol": 13.8, "entropy_at_298_K_J_mol_K": -231.4, "parting": ["Ti–N 2.20 Å, order 0.43", "Si–I 2.67 Å, order 0.68"], "forming": ["Ti–I 2.86 Å, order 0.56", "Si–N 1.89 Å, order 0.75"], "charge_on_the_first_reactants_atoms_e": 0.2, "structure_Å": "Ti 0.00 0.00 0.00; C 2.84 -0.59 -0.60; H 3.12 -1.15 -1.52; H 2.78 0.47 -0.86; H 3.68 -0.72 0.12; N 1.60 -1.06 -0.02; C 1.71 -2.42 0.46; H 0.78 -2.74 0.94; H 1.93 -3.13 -0.36; H 2.53 -2.51 1.20; C 0.27 0.54 -2.87; H 0.18 0.36 -3.95; H 1.34 0.52 -2.60; H -0.13 1.54 -2.65; N -0.48 -0.48 -2.10; C 0.03 -1.82 -2.48; H -0.25 -2.05 -3.52; H -0.41 -2.58 -1.82; H 1.12 -1.85 -2.38; C 1.74 1.57 1.66; H 1.84 0.54 2.04; H 1.40 2.22 2.49; H 2.75 1.92 1.35; N 0.81 1.61 0.55; C 0.70 2.95 0.00; H 0.28 3.66 0.74; H 0.05 2.97 -0.88; H 1.70 3.34 -0.30; C -1.83 -1.84 0.99; H -1.66 -2.10 -0.07; H -1.69 -2.77 1.58; H -2.88 -1.52 1.08; N -0.91 -0.80 1.41; C -1.08 -0.38 2.78; H -2.10 0.02 2.95; H -0.36 0.41 3.03; H -0.93 -1.22 3.48; I -2.42 1.38 -0.66; Si -2.28 -0.40 -2.65; H -2.89 -1.53 -1.91; H -1.87 -0.87 -4.00; I -4.20 0.84 -3.73"}], "lowest_complexes_found": [{"what": "an intermediate with both the old and the new bonds", "enthalpy_over_the_free_reactants_at_298_K_kJ_mol": {"ωB97M-V": -22.5, "PW6B95-D3(BJ)": -33.6, "PBE0-D3(BJ)": -26.1, "r²SCAN-D4": -15.2, "range": "18.4 kJ/mol, 76% of their mean size", "signs": "agree"}, "entropy_at_298_K_J_mol_K": -215.0, "parting": ["Ti–N 2.14 Å, order 0.49", "Si–I 2.50 Å, order 0.91"], "forming": ["Ti–I 3.01 Å, order 0.40", "Si–N 1.96 Å, order 0.63"], "charge_on_the_first_reactants_atoms_e": 0.2}]}], "rates": {"°C": [100, 200, 300, 400], "log10_rate_constant_cm3_per_molecule_and_s": {"ωB97M-V": [-16.8, -16.9, -16.9, -16.9], "PW6B95-D3(BJ)": [-15.0, -15.5, -15.7, -15.9], "PBE0-D3(BJ)": [-16.1, -16.3, -16.4, -16.5], "r²SCAN-D4": [-17.4, -17.4, -17.3, -17.2], "range": [2.4, 1.9, 1.6, 1.3]}, "ωB97M-V_log10_chance_per_collision": [-7.1, -7.2, -7.3, -7.3], "ωB97M-V_limited_at_300_°C_by": "a saddle", "ωB97M-V_tunnelling_factor_at_the_highest_saddle": [1.0, 1.0, 1.0, 1.0]}, "doubts": ["Some of these results are doubtful; see the notes after them."], "notes_on_the_results": {"doubts": ["On the potential the singlet saddle's descent towards the products stops in a strained form, about 50 kJ/mol over them. The way between the two wasn't sought, so the barrier may be higher.", "In DFT the singlet path stops at an intermediate, and the rest of the way wasn't followed, so a higher saddle may have been missed.", "Its highest saddle lies below the free reactants in electronic energy, where transition-state theory overstates the rate. No barrier was sought on the way into the complex before it."]}, "run_times": ["search over shapes, conformers and spins, with the learned potential OrbMol-v2, 2 runs (29 to 37 atoms): 112 to 196 s each on 16 vCPUs (AMD EPYC, Intel Xeon).", "ωB97X-D3(BJ) relaxations and vibrations, and single points in four functionals, in PySCF, 2 runs (29 to 37 atoms): 3,451 to 5,897 s each on 16 vCPUs (AMD EPYC, Intel Xeon).", "search over shapes, conformers and spins, with the learned potential OrbMol-v2, 2 runs (5 to 13 atoms): 13 to 38 s each on 4 vCPUs (AMD EPYC).", "ωB97X-D3(BJ) relaxations and vibrations, and single points in four functionals, in PySCF (5 atoms): 118 s on 4 vCPUs (AMD EPYC).", "ωB97X-D3(BJ) relaxations and vibrations, and single points in four functionals, in PySCF (13 atoms): 322 s on 8 vCPUs (AMD EPYC).", "search for a reaction's path, with the learned potential OrbMol-v2, 2 runs (42 atoms): 2,330 to 3,971 s each on 16 vCPUs (AMD EPYC, Intel Xeon).", "ωB97X-D3(BJ) saddle search and vibrations, and single points in four functionals, in PySCF (42 atoms): 22,502 s on 32 vCPUs (AMD EPYC).", "ωB97X-D3(BJ) relaxation of a complex, its vibrations, and single points in four functionals, in PySCF (42 atoms): 15,925 s on 32 vCPUs (AMD EPYC)."]}